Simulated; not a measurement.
{"formula": "Bi2(CO3)3", "space_group": "I2_13", "property": "pair of antisites", "of": {"defect": "C and O on each other's sites", "ends_as": "another defect, in which an exchanged atom lies far from the site that it was given", "charge": 0}, "method": {"name": "r²SCAN supercell, relaxed in a fixed cell", "program": "dft", "known_error": "It wasn't checked against measurement; in our tests larger cells changed it by up to 0.52 eV, and may change it by more where the two atoms aren't neighbours or leave their sites."}, "notes": ["Two nearby atoms of unlike elements, from among C and O, were exchanged in a supercell of 112 atoms that repeats every 13.3 Å, and all atoms were relaxed in the fixed cell.", "Only the neutral defect was calculated, though in a crystal with a gap a charged one may cost less.", "An element's sites are numbered in the order in which the structure lists them.", "The values leave out spin–orbit coupling.", "The remaining notes are on the crystal's structure and ground state.", "With spin–orbit coupling a gap in r²SCAN is usually too narrow, so it needn't be nearer the real one than the gap without."], "caution": "Some of these results are doubtful; see the notes after them.", "structure": {"cell": {"a": 9.42}, "sites": [["Bi", "8a", 0.0311, 0.0311, 0.0311], ["C", "12b", 0.3332, 0, 0.25], ["O", "12b", 0.4684, 0, 0.25], ["O", "24c", 0.0006, 0.1307, 0.2668]], "relaxed_in": "r²SCAN", "starting_structure": "a guess, made by putting other elements into another crystal's structure, and relaxing or resizing it with learned potentials"}, "values": {"energy_to_exchange_two_nearby_atoms_eV": 9.45}, "ground_state": {"method": "r²SCAN", "program": "dft", "energy_above_hull_meV_per_atom": 0, "magnetic_order": "none"}, "notes_on_the_results": {"notes": ["The cheapest pair that stays exchanged is C–O2 (3.47 Å), whose exchange takes 9.45 eV.", "The exchanged O ends 0.7 Å and the exchanged C ends 1.0 Å from the site that it was given, so the energy is that of what the swap turns into, and not of a plain pair of antisites. The distances that shorten by 0.4 Å or more, to under 3.6 Å, are 1 C–O from 2.96 to 1.21 Å, 1 C–O from 3.37 to 2.34 Å, 1 Bi–O from 5.29 to 3.59 Å, 1 O–O from 3.37 to 2.84 Å, 1 C–O from 3.57 to 3.10 Å, 1 O–O from 4.58 to 2.97 Å and 5 more, which may include new bonds. In all, 2 O and 1 C move by 0.7 to 2.8 Å.", "The crystal's gap in r²SCAN is 4.38 eV, and the swap leaves 2.0 electrons in it, about 1.0 eV above the valence band, and 2.0 electrons in it, about 1.5 eV above the valence band, and 2.0 empty states in it, about 3.7 eV above the valence band.", "The swap is set against the supercell relaxed without it, which lies 0.04 eV under the undistorted crystal. A learned potential (PET-OMat) finds the crystal itself ready to distort, as DFT does, so DFT started from the undistorted crystal. Other minima weren't looked for, and one may be lower. Also relaxed: C–O2 (3.71 Å), 0.09 eV higher; C–O2 (3.37 Å), 2.59 eV higher; C–O1 (4.43 Å), 5.59 eV higher; C–O1 (3.88 Å), 5.59 eV higher. C–O2 (1.29 Å) and C–O1 (1.27 Å) don't count, since on relaxing one of the two atoms goes back to its own site. But the exchange of C–O2 (1.29 Å) then leaves another defect, with an atom of O 1.1 Å from the nearest O site. That takes only about 4.9 eV, on the relaxation's k-points and with no further check, so the crystal may disorder more easily than its swap suggests. The relaxation kept any symmetry that the pair has, which may be all that stops its atoms from going back.", "The remaining notes are on the crystal's structure and ground state.", "Without spin–orbit coupling, a wide gap in r²SCAN of an oxide of Bi is typically within about 10% of the measured edge of absorption."]}, "run_times": {"this_property": ["The learned potential PET-OMat, relaxations of a supercell with an antisite pair, 2 runs (112 atoms): 2.9 min (5 defect positions) and 3.9 min (2 defect positions) on 16 vCPUs (AMD EPYC).", "r²SCAN relaxation in a fixed cell, 8 runs (112 atoms, 4 k-points): from 45 s (8 steps) to 3.8 min (40 steps) on 16 vCPUs (AMD EPYC), summing to 18 min.", "r²SCAN single point, 17 runs (112 atoms): from 33 s to 47 s (both of those: 4 k-points, spin-polarised) on 16 vCPUs (AMD EPYC), summing to 11 min.", "r²SCAN single point, 2 runs (28 atoms): 10 s (16 k-points) and 12 s (32 k-points) on 4 vCPUs (AMD EPYC).", "Together these used 9.7 vCPU-hours.", "Its runs, timed or not, include those on the perfect crystal."]}}